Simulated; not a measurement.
{"series": "Thermal ALD from Mo((CH3)3CN)2(N(CH3)2)2 and N2H4", "what_changes": "the film or its face", "about": "These values are gathered from the members' own records, and the series may have further members that aren't given here. A pair of members is compared in the methods that have both. The methods disagree on it if two put it in opposite orders, each by more than any stated margin, and it's otherwise too close to tell if one is within that margin. Signs are counted likewise. A percentage is null where the mean size is within the margin. Agreement between methods doesn't show that they're right.", "quantities": [{"quantity": "the lowest temperature at which one dose of the precursor by itself leaves a C atom a nm² in broken ligands, in K", "methods_and_checks": ["Our own mean-field simulations of thermal ALD on one face of the film, every 25 °C from 50 to 650 °C, with rate constants from plane-wave DFT: rev-vdW-DF2's structures and vibrations, and each functional's single points. Doses are 10 Pa of the precursor for 2 s and 100 Pa of each co-reactant for 10 s. optB88-vdW is close kin to rev-vdW-DF2, and RPBE has no dispersion, which can give a molecule a false barrier to landing. The model has only the film's own surface and buries free carbon only where a quantity says so, so it can miss the decomposition that ends a real window. It assumes that by-products never return, so that an uphill cycle can run, that a dose of Si or B limits itself, and that just one layer of a compound film can react in a cycle, and mixes freely. It also assumes that H and a co-reactant's own species don't crowd the precursor's, though in DFT's layers they do. Many windows rest on that, so a note gives rev-vdW-DF2's value with shared crowding where it differs. Each cycle has its own list of steps, whose choice can change a carbon-bearing precursor's growth hundreds of times, and decide whether there is any. A full layer can jam, since a step's products need their whole size in it, which can give a false lack of growth. Growth can be very sensitive to those sizes: making one residue 7% smaller cut one cycle's a hundredfold, and giving fragments that differ only in H their own sizes, in place of one, moved some onsets by over 200 K, in several functionals alike. Growth counts as the film's where it's near its composition, the precursor doesn't go on depositing with its residues, and no one foreign solid stays favoured, with over one atom a nm² of its foreign elements on the face, through all the doses (in unlimited growth, the precursor's) of the last cycle, or of most of the last ones where they swing. One usually is after some dose, so a real film may be impure. Growth doesn't count as self-limited where a longer dose of the precursor, or of a co-reactant with Al or Zn, was found to raise the deposit steeply, to several layers. All four functionals put every checked deposition from a halide, a carbonyl or RuO4 too far uphill, by about half of its enthalpy's mean size, so a lack of growth, or etching, may be false even where they agree. This model missed our pass mark against published processes (70% of each outcome right, and temperatures within 50 K, better than guessing their median and 75% in order). So did an earlier version, whose cases guided its changes. It ran at its own doses, on flat faces, and is fitted to no case, but wasn't built blind to any. Growth counted, self-limited or not, at any temperature that the paper tried, unless one foreign solid stayed favoured. The figures are rev-vdW-DF2's. Its new cases are too few for a pass. Of 6 processes that grew the metal, it grew it in 3, but all of those are just old cases with one more dose. In 6 that grew an oxide or a nitride, it grew no metal, but nothing else either. For 7 precursors, its temperatures of decomposition were a mean 219 K from the published ones (42% of the absolute temperature; +162 K with its sign), or 120 K (23%; +40 K) if their carbon can become graphite, against 85 K for guessing their median. Many of the published ones are only upper bounds, and one is disputed. On the old cases, which are no test of the changes, it grew the metal in 19 of the 24 that did (RPBE in 4, and rev-vdW-DF2 in 2 if every adsorbate crowds every other), and wrongly in 3 of the 11 that didn't. It was off by 78 K (16%; +58 K) in 18 lowest reported temperatures of growth, against 47 K for guessing, and by 267 K (50%; +255 K) in 8 of decomposition, or 126 K (24%; +37 K) with graphite, against 86 K. Temperatures outside 50 to 650 °C count as those ends, and without graphite 9 of the 15 precursors didn't decompose below 650 °C. Most of the processes that grew the metal burn the ligands of Ru, Rh or Ir, and none confirms the model's growth from a chloride, or of a silicide or an aluminide. The model also missed our pass mark on published processes for Co, Cu, Ni, Pt, W and four nitrides, with no silicide or aluminide among them. They were listed beforehand, but the model was then changed after runs on closely related cycles, and a few weren't calculated. In rev-vdW-DF2 it grew the metal in 13 of 15 that did (7 if every adsorbate crowds every other, and 4 in RPBE), though two of those were only a Cu precursor's own decomposition. The count stayed at 13 until more of nitrogen's steps were added, which made it 14, but that came after these results had been seen, so the gain is no test. It grew the metal in just 2 of 12 more that had been set aside as poorer tests. It grew a conducting nitride in 2 of 10 that did, and only from 450 °C. Of 28 that gave an oxide, another nitride or nothing, it wrongly grew the conductor in 11 (4 with that crowding), and nothing in 14. With O₂ or O₃ as the only co-reactant, all 12 processes of Co, Cu, Ni and W really gave oxides, but it gave the metal in 7. It was off by a mean 122 K (23% of the absolute temperature; +89 K with its sign) in 11 lowest reported temperatures of growth, most of all on the nitrides, against 79 K for guessing their median. In 11 temperatures of decomposition, many only bounds and none on Cu or Ni, it was off by 264 K (51%; +264 K), or 135 K (26%; +84 K) with graphite, against 66 K. Those figures count as 650 °C the 2 that didn't grow below that, and the 7 that didn't decompose (1 with graphite)."], "members": [{"member": "Mo(110)", "note": "None up to 923 K in RPBE. Perhaps lower in rev-vdW-DF2, r²SCAN+rVV10 and optB88-vdW. The precursor's carbon has no sink in the model's main runs, so any that stays shuts the face, and limits the growth by assumption. A lack of deposition by the precursor alone, or a window's upper end, is therefore no sign that it's stable. In the other limit, if its carbon can also become graphite with no barrier, which may be too easy, the precursor alone first goes on depositing at 550 °C in rev-vdW-DF2. Only bare C atoms and chains become graphite, so any other fragments can jam the face, and delay that by over 100 K. Near or below the simulated amounts of C*, CN* and N*, DFT's layers rebuild the face or react, so their saturation is unsure, and a real face may go on reacting.", "rev-vdW-DF2": 323.0, "r²SCAN+rVV10": 323.0, "optB88-vdW": 323.0}, {"member": "Mo(111)", "note": "None up to 923 K in RPBE. Perhaps lower in rev-vdW-DF2, r²SCAN+rVV10 and optB88-vdW. The precursor's carbon has no sink in the model's main runs, so any that stays shuts the face, and limits the growth by assumption. A lack of deposition by the precursor alone, or a window's upper end, is therefore no sign that it's stable. In the other limit, if its carbon can also become graphite with no barrier, which may be too easy, the precursor alone first goes on depositing at 225 °C in rev-vdW-DF2. Only bare C atoms and chains become graphite, so any other fragments can jam the face, and delay that by over 100 K. Near or below the simulated amounts of N*, DFT's layers rebuild the face or react, so their saturation is unsure, and a real face may go on reacting.", "rev-vdW-DF2": 323.0, "r²SCAN+rVV10": 323.0, "optB88-vdW": 323.0}, {"member": "Mo(321)", "note": "Perhaps lower in rev-vdW-DF2, r²SCAN+rVV10, optB88-vdW and RPBE. In the model all sites are alike, and each fragment and top has the best place that was found, so on this face every site can act as the step's edge, and the terraces have no paths of their own. The precursor's carbon has no sink in the model's main runs, so any that stays shuts the face, and limits the growth by assumption. A lack of deposition by the precursor alone, or a window's upper end, is therefore no sign that it's stable. In the other limit, if its carbon can also become graphite with no barrier, which may be too easy, the precursor alone first goes on depositing at 325 °C in rev-vdW-DF2. Only bare C atoms and chains become graphite, so any other fragments can jam the face, and delay that by over 100 K. Near or below the simulated amounts of C* and N*, DFT's layers rebuild the face or react, so their saturation is unsure, and a real face may go on reacting.", "rev-vdW-DF2": 323.0, "r²SCAN+rVV10": 323.0, "optB88-vdW": 323.0, "RPBE": 323.0}, {"member": "β-Mo₂N(001)", "note": "None up to 923 K in RPBE. Perhaps lower in rev-vdW-DF2, r²SCAN+rVV10 and optB88-vdW. On a nitride the model has only some of the states through which a real cycle may run, and the metal has to lose its halogens and organic ligands before it joins the film. That can decide the outcome, so a lack of growth may be false. The precursor's carbon has no sink in the model's main runs, so any that stays shuts the face, and limits the growth by assumption. A lack of deposition by the precursor alone, or a window's upper end, is therefore no sign that it's stable. In the other limit, if its carbon can also become graphite with no barrier, which may be too easy, the precursor alone first goes on depositing at 425 °C in rev-vdW-DF2. Only bare C atoms and chains become graphite, so any other fragments can jam the face, and delay that by over 100 K. Near or below the simulated amounts of C* and N*, DFT's layers rebuild the face or react, so their saturation is unsure, and a real face may go on reacting.", "rev-vdW-DF2": 323.0, "r²SCAN+rVV10": 323.0, "optB88-vdW": 323.0}], "agreement": {"margin": 25.0, "all methods but RPBE": {"on_each_member's_sign": {"agree": 4, "disagree": 0}, "on_each_pair's_order": {"agree": 0, "disagree": 0, "too_close_to_tell": 6}}, "all methods": {"on_each_member's_sign": {"agree": 4, "disagree": 0}, "on_each_pair's_order": {"agree": 0, "disagree": 0, "too_close_to_tell": 6}}, "r²SCAN+rVV10 against rev-vdW-DF2": {"on_each_member's_sign": {"agree": 4, "disagree": 0}, "on_each_pair's_order": {"agree": 0, "disagree": 0, "too_close_to_tell": 6}, "mean_difference": 0.0, "mean_absolute_difference_as_percent_of_the_mean_size": 0.0, "mean_absolute_difference_in_changes_between_members_as_percent_of_their_mean_size": null}, "optB88-vdW against rev-vdW-DF2": {"on_each_member's_sign": {"agree": 4, "disagree": 0}, "on_each_pair's_order": {"agree": 0, "disagree": 0, "too_close_to_tell": 6}, "mean_difference": 0.0, "mean_absolute_difference_as_percent_of_the_mean_size": 0.0, "mean_absolute_difference_in_changes_between_members_as_percent_of_their_mean_size": null}}}, {"quantity": "the lowest temperature at which the precursor by itself goes on depositing if its carbon can also become graphite with no barrier, in K", "methods_and_checks": ["Our own mean-field simulations of thermal ALD on one face of the film, every 25 °C from 50 to 650 °C, with rate constants from plane-wave DFT: rev-vdW-DF2's structures and vibrations, and each functional's single points. Doses are 10 Pa of the precursor for 2 s and 100 Pa of each co-reactant for 10 s. optB88-vdW is close kin to rev-vdW-DF2, and RPBE has no dispersion, which can give a molecule a false barrier to landing. The model has only the film's own surface and buries free carbon only where a quantity says so, so it can miss the decomposition that ends a real window. It assumes that by-products never return, so that an uphill cycle can run, that a dose of Si or B limits itself, and that just one layer of a compound film can react in a cycle, and mixes freely. It also assumes that H and a co-reactant's own species don't crowd the precursor's, though in DFT's layers they do. Many windows rest on that, so a note gives rev-vdW-DF2's value with shared crowding where it differs. Each cycle has its own list of steps, whose choice can change a carbon-bearing precursor's growth hundreds of times, and decide whether there is any. A full layer can jam, since a step's products need their whole size in it, which can give a false lack of growth. Growth can be very sensitive to those sizes: making one residue 7% smaller cut one cycle's a hundredfold, and giving fragments that differ only in H their own sizes, in place of one, moved some onsets by over 200 K, in several functionals alike. Growth counts as the film's where it's near its composition, the precursor doesn't go on depositing with its residues, and no one foreign solid stays favoured, with over one atom a nm² of its foreign elements on the face, through all the doses (in unlimited growth, the precursor's) of the last cycle, or of most of the last ones where they swing. One usually is after some dose, so a real film may be impure. Growth doesn't count as self-limited where a longer dose of the precursor, or of a co-reactant with Al or Zn, was found to raise the deposit steeply, to several layers. All four functionals put every checked deposition from a halide, a carbonyl or RuO4 too far uphill, by about half of its enthalpy's mean size, so a lack of growth, or etching, may be false even where they agree. This model missed our pass mark against published processes (70% of each outcome right, and temperatures within 50 K, better than guessing their median and 75% in order). So did an earlier version, whose cases guided its changes. It ran at its own doses, on flat faces, and is fitted to no case, but wasn't built blind to any. Growth counted, self-limited or not, at any temperature that the paper tried, unless one foreign solid stayed favoured. The figures are rev-vdW-DF2's. Its new cases are too few for a pass. Of 6 processes that grew the metal, it grew it in 3, but all of those are just old cases with one more dose. In 6 that grew an oxide or a nitride, it grew no metal, but nothing else either. For 7 precursors, its temperatures of decomposition were a mean 219 K from the published ones (42% of the absolute temperature; +162 K with its sign), or 120 K (23%; +40 K) if their carbon can become graphite, against 85 K for guessing their median. Many of the published ones are only upper bounds, and one is disputed. On the old cases, which are no test of the changes, it grew the metal in 19 of the 24 that did (RPBE in 4, and rev-vdW-DF2 in 2 if every adsorbate crowds every other), and wrongly in 3 of the 11 that didn't. It was off by 78 K (16%; +58 K) in 18 lowest reported temperatures of growth, against 47 K for guessing, and by 267 K (50%; +255 K) in 8 of decomposition, or 126 K (24%; +37 K) with graphite, against 86 K. Temperatures outside 50 to 650 °C count as those ends, and without graphite 9 of the 15 precursors didn't decompose below 650 °C. Most of the processes that grew the metal burn the ligands of Ru, Rh or Ir, and none confirms the model's growth from a chloride, or of a silicide or an aluminide. The model also missed our pass mark on published processes for Co, Cu, Ni, Pt, W and four nitrides, with no silicide or aluminide among them. They were listed beforehand, but the model was then changed after runs on closely related cycles, and a few weren't calculated. In rev-vdW-DF2 it grew the metal in 13 of 15 that did (7 if every adsorbate crowds every other, and 4 in RPBE), though two of those were only a Cu precursor's own decomposition. The count stayed at 13 until more of nitrogen's steps were added, which made it 14, but that came after these results had been seen, so the gain is no test. It grew the metal in just 2 of 12 more that had been set aside as poorer tests. It grew a conducting nitride in 2 of 10 that did, and only from 450 °C. Of 28 that gave an oxide, another nitride or nothing, it wrongly grew the conductor in 11 (4 with that crowding), and nothing in 14. With O₂ or O₃ as the only co-reactant, all 12 processes of Co, Cu, Ni and W really gave oxides, but it gave the metal in 7. It was off by a mean 122 K (23% of the absolute temperature; +89 K with its sign) in 11 lowest reported temperatures of growth, most of all on the nitrides, against 79 K for guessing their median. In 11 temperatures of decomposition, many only bounds and none on Cu or Ni, it was off by 264 K (51%; +264 K), or 135 K (26%; +84 K) with graphite, against 66 K. Those figures count as 650 °C the 2 that didn't grow below that, and the 7 that didn't decompose (1 with graphite)."], "members": [{"member": "Mo(110)", "note": "No temperature can be given in RPBE. The precursor's carbon has no sink in the model's main runs, so any that stays shuts the face, and limits the growth by assumption. A lack of deposition by the precursor alone, or a window's upper end, is therefore no sign that it's stable. In the other limit, if its carbon can also become graphite with no barrier, which may be too easy, the precursor alone first goes on depositing at 550 °C in rev-vdW-DF2. Only bare C atoms and chains become graphite, so any other fragments can jam the face, and delay that by over 100 K. Near or below the simulated amounts of C*, CN* and N*, DFT's layers rebuild the face or react, so their saturation is unsure, and a real face may go on reacting.", "rev-vdW-DF2": 823.0, "r²SCAN+rVV10": 873.0, "optB88-vdW": 823.0}, {"member": "Mo(111)", "note": "No temperature can be given in RPBE. The precursor's carbon has no sink in the model's main runs, so any that stays shuts the face, and limits the growth by assumption. A lack of deposition by the precursor alone, or a window's upper end, is therefore no sign that it's stable. In the other limit, if its carbon can also become graphite with no barrier, which may be too easy, the precursor alone first goes on depositing at 225 °C in rev-vdW-DF2. Only bare C atoms and chains become graphite, so any other fragments can jam the face, and delay that by over 100 K. Near or below the simulated amounts of N*, DFT's layers rebuild the face or react, so their saturation is unsure, and a real face may go on reacting.", "rev-vdW-DF2": 498.0, "r²SCAN+rVV10": 523.0, "optB88-vdW": 523.0}, {"member": "Mo(321)", "note": "No temperature can be given in RPBE. With shared crowding, 573 K. In the model all sites are alike, and each fragment and top has the best place that was found, so on this face every site can act as the step's edge, and the terraces have no paths of their own. The precursor's carbon has no sink in the model's main runs, so any that stays shuts the face, and limits the growth by assumption. A lack of deposition by the precursor alone, or a window's upper end, is therefore no sign that it's stable. In the other limit, if its carbon can also become graphite with no barrier, which may be too easy, the precursor alone first goes on depositing at 325 °C in rev-vdW-DF2. Only bare C atoms and chains become graphite, so any other fragments can jam the face, and delay that by over 100 K. Near or below the simulated amounts of C* and N*, DFT's layers rebuild the face or react, so their saturation is unsure, and a real face may go on reacting.", "rev-vdW-DF2": 598.0, "r²SCAN+rVV10": 598.0, "optB88-vdW": 598.0}, {"member": "β-Mo₂N(001)", "note": "No temperature can be given in RPBE. With shared crowding, 873 K. On a nitride the model has only some of the states through which a real cycle may run, and the metal has to lose its halogens and organic ligands before it joins the film. That can decide the outcome, so a lack of growth may be false. The precursor's carbon has no sink in the model's main runs, so any that stays shuts the face, and limits the growth by assumption. A lack of deposition by the precursor alone, or a window's upper end, is therefore no sign that it's stable. In the other limit, if its carbon can also become graphite with no barrier, which may be too easy, the precursor alone first goes on depositing at 425 °C in rev-vdW-DF2. Only bare C atoms and chains become graphite, so any other fragments can jam the face, and delay that by over 100 K. Near or below the simulated amounts of C* and N*, DFT's layers rebuild the face or react, so their saturation is unsure, and a real face may go on reacting.", "rev-vdW-DF2": 698.0, "r²SCAN+rVV10": 723.0, "optB88-vdW": 698.0}], "agreement": {"margin": 25.0, "all methods": {"on_each_member's_sign": {"agree": 4, "disagree": 0}, "on_each_pair's_order": {"agree": 6, "disagree": 0}}, "r²SCAN+rVV10 against rev-vdW-DF2": {"on_each_member's_sign": {"agree": 4, "disagree": 0}, "on_each_pair's_order": {"agree": 6, "disagree": 0}, "mean_difference": 25.0, "mean_absolute_difference_as_percent_of_the_mean_size": 3.8, "mean_absolute_difference_in_changes_between_members_as_percent_of_their_mean_size": 14.0}, "optB88-vdW against rev-vdW-DF2": {"on_each_member's_sign": {"agree": 4, "disagree": 0}, "on_each_pair's_order": {"agree": 6, "disagree": 0}, "mean_difference": 6.25, "mean_absolute_difference_as_percent_of_the_mean_size": 1.0, "mean_absolute_difference_in_changes_between_members_as_percent_of_their_mean_size": 7.0}}}, {"quantity": "the width of the film's window of self-limited growth up to 400 °C, in K (25 for each temperature in it)", "methods_and_checks": ["Our own mean-field simulations of thermal ALD on one face of the film, every 25 °C from 50 to 650 °C, with rate constants from plane-wave DFT: rev-vdW-DF2's structures and vibrations, and each functional's single points. Doses are 10 Pa of the precursor for 2 s and 100 Pa of each co-reactant for 10 s. optB88-vdW is close kin to rev-vdW-DF2, and RPBE has no dispersion, which can give a molecule a false barrier to landing. The model has only the film's own surface and buries free carbon only where a quantity says so, so it can miss the decomposition that ends a real window. It assumes that by-products never return, so that an uphill cycle can run, that a dose of Si or B limits itself, and that just one layer of a compound film can react in a cycle, and mixes freely. It also assumes that H and a co-reactant's own species don't crowd the precursor's, though in DFT's layers they do. Many windows rest on that, so a note gives rev-vdW-DF2's value with shared crowding where it differs. Each cycle has its own list of steps, whose choice can change a carbon-bearing precursor's growth hundreds of times, and decide whether there is any. A full layer can jam, since a step's products need their whole size in it, which can give a false lack of growth. Growth can be very sensitive to those sizes: making one residue 7% smaller cut one cycle's a hundredfold, and giving fragments that differ only in H their own sizes, in place of one, moved some onsets by over 200 K, in several functionals alike. Growth counts as the film's where it's near its composition, the precursor doesn't go on depositing with its residues, and no one foreign solid stays favoured, with over one atom a nm² of its foreign elements on the face, through all the doses (in unlimited growth, the precursor's) of the last cycle, or of most of the last ones where they swing. One usually is after some dose, so a real film may be impure. Growth doesn't count as self-limited where a longer dose of the precursor, or of a co-reactant with Al or Zn, was found to raise the deposit steeply, to several layers. All four functionals put every checked deposition from a halide, a carbonyl or RuO4 too far uphill, by about half of its enthalpy's mean size, so a lack of growth, or etching, may be false even where they agree. This model missed our pass mark against published processes (70% of each outcome right, and temperatures within 50 K, better than guessing their median and 75% in order). So did an earlier version, whose cases guided its changes. It ran at its own doses, on flat faces, and is fitted to no case, but wasn't built blind to any. Growth counted, self-limited or not, at any temperature that the paper tried, unless one foreign solid stayed favoured. The figures are rev-vdW-DF2's. Its new cases are too few for a pass. Of 6 processes that grew the metal, it grew it in 3, but all of those are just old cases with one more dose. In 6 that grew an oxide or a nitride, it grew no metal, but nothing else either. For 7 precursors, its temperatures of decomposition were a mean 219 K from the published ones (42% of the absolute temperature; +162 K with its sign), or 120 K (23%; +40 K) if their carbon can become graphite, against 85 K for guessing their median. Many of the published ones are only upper bounds, and one is disputed. On the old cases, which are no test of the changes, it grew the metal in 19 of the 24 that did (RPBE in 4, and rev-vdW-DF2 in 2 if every adsorbate crowds every other), and wrongly in 3 of the 11 that didn't. It was off by 78 K (16%; +58 K) in 18 lowest reported temperatures of growth, against 47 K for guessing, and by 267 K (50%; +255 K) in 8 of decomposition, or 126 K (24%; +37 K) with graphite, against 86 K. Temperatures outside 50 to 650 °C count as those ends, and without graphite 9 of the 15 precursors didn't decompose below 650 °C. Most of the processes that grew the metal burn the ligands of Ru, Rh or Ir, and none confirms the model's growth from a chloride, or of a silicide or an aluminide. The model also missed our pass mark on published processes for Co, Cu, Ni, Pt, W and four nitrides, with no silicide or aluminide among them. They were listed beforehand, but the model was then changed after runs on closely related cycles, and a few weren't calculated. In rev-vdW-DF2 it grew the metal in 13 of 15 that did (7 if every adsorbate crowds every other, and 4 in RPBE), though two of those were only a Cu precursor's own decomposition. The count stayed at 13 until more of nitrogen's steps were added, which made it 14, but that came after these results had been seen, so the gain is no test. It grew the metal in just 2 of 12 more that had been set aside as poorer tests. It grew a conducting nitride in 2 of 10 that did, and only from 450 °C. Of 28 that gave an oxide, another nitride or nothing, it wrongly grew the conductor in 11 (4 with that crowding), and nothing in 14. With O₂ or O₃ as the only co-reactant, all 12 processes of Co, Cu, Ni and W really gave oxides, but it gave the metal in 7. It was off by a mean 122 K (23% of the absolute temperature; +89 K with its sign) in 11 lowest reported temperatures of growth, most of all on the nitrides, against 79 K for guessing their median. In 11 temperatures of decomposition, many only bounds and none on Cu or Ni, it was off by 264 K (51%; +264 K), or 135 K (26%; +84 K) with graphite, against 66 K. Those figures count as 650 °C the 2 that didn't grow below that, and the 7 that didn't decompose (1 with graphite)."], "members": [{"member": "Mo(110)", "note": "The precursor's carbon has no sink in the model's main runs, so any that stays shuts the face, and limits the growth by assumption. A lack of deposition by the precursor alone, or a window's upper end, is therefore no sign that it's stable. In the other limit, if its carbon can also become graphite with no barrier, which may be too easy, the precursor alone first goes on depositing at 550 °C in rev-vdW-DF2. Only bare C atoms and chains become graphite, so any other fragments can jam the face, and delay that by over 100 K. Near or below the simulated amounts of C*, CN* and N*, DFT's layers rebuild the face or react, so their saturation is unsure, and a real face may go on reacting.", "rev-vdW-DF2": 0.0, "r²SCAN+rVV10": 0.0, "optB88-vdW": 0.0, "RPBE": 0.0}, {"member": "Mo(111)", "note": "The precursor's carbon has no sink in the model's main runs, so any that stays shuts the face, and limits the growth by assumption. A lack of deposition by the precursor alone, or a window's upper end, is therefore no sign that it's stable. In the other limit, if its carbon can also become graphite with no barrier, which may be too easy, the precursor alone first goes on depositing at 225 °C in rev-vdW-DF2. Only bare C atoms and chains become graphite, so any other fragments can jam the face, and delay that by over 100 K. Near or below the simulated amounts of N*, DFT's layers rebuild the face or react, so their saturation is unsure, and a real face may go on reacting.", "rev-vdW-DF2": 0.0, "r²SCAN+rVV10": 0.0, "optB88-vdW": 0.0, "RPBE": 0.0}, {"member": "Mo(321)", "note": "In the model all sites are alike, and each fragment and top has the best place that was found, so on this face every site can act as the step's edge, and the terraces have no paths of their own. The precursor's carbon has no sink in the model's main runs, so any that stays shuts the face, and limits the growth by assumption. A lack of deposition by the precursor alone, or a window's upper end, is therefore no sign that it's stable. In the other limit, if its carbon can also become graphite with no barrier, which may be too easy, the precursor alone first goes on depositing at 325 °C in rev-vdW-DF2. Only bare C atoms and chains become graphite, so any other fragments can jam the face, and delay that by over 100 K. Near or below the simulated amounts of C* and N*, DFT's layers rebuild the face or react, so their saturation is unsure, and a real face may go on reacting.", "rev-vdW-DF2": 0.0, "r²SCAN+rVV10": 0.0, "optB88-vdW": 0.0, "RPBE": 0.0}, {"member": "β-Mo₂N(001)", "note": "On a nitride the model has only some of the states through which a real cycle may run, and the metal has to lose its halogens and organic ligands before it joins the film. That can decide the outcome, so a lack of growth may be false. In rev-vdW-DF2 a deposit of another composition grows at 425 to 650 °C, which doesn't count as the film. At 425 °C the solids gain 1.0 N for each Mo. The precursor's carbon has no sink in the model's main runs, so any that stays shuts the face, and limits the growth by assumption. A lack of deposition by the precursor alone, or a window's upper end, is therefore no sign that it's stable. In the other limit, if its carbon can also become graphite with no barrier, which may be too easy, the precursor alone first goes on depositing at 425 °C in rev-vdW-DF2. Only bare C atoms and chains become graphite, so any other fragments can jam the face, and delay that by over 100 K. Near or below the simulated amounts of C* and N*, DFT's layers rebuild the face or react, so their saturation is unsure, and a real face may go on reacting.", "rev-vdW-DF2": 0.0, "r²SCAN+rVV10": 0.0, "optB88-vdW": 0.0, "RPBE": 0.0}], "agreement": {"margin": 25.0, "all methods but RPBE": {"on_each_member's_sign": {"agree": 0, "disagree": 0, "too_close_to_tell": 4}, "on_each_pair's_order": {"agree": 0, "disagree": 0, "too_close_to_tell": 6}}, "all methods": {"on_each_member's_sign": {"agree": 0, "disagree": 0, "too_close_to_tell": 4}, "on_each_pair's_order": {"agree": 0, "disagree": 0, "too_close_to_tell": 6}}, "r²SCAN+rVV10 against rev-vdW-DF2": {"on_each_member's_sign": {"agree": 0, "disagree": 0, "too_close_to_tell": 4}, "on_each_pair's_order": {"agree": 0, "disagree": 0, "too_close_to_tell": 6}, "mean_difference": 0.0, "mean_absolute_difference_as_percent_of_the_mean_size": null, "mean_absolute_difference_in_changes_between_members_as_percent_of_their_mean_size": null}, "optB88-vdW against rev-vdW-DF2": {"on_each_member's_sign": {"agree": 0, "disagree": 0, "too_close_to_tell": 4}, "on_each_pair's_order": {"agree": 0, "disagree": 0, "too_close_to_tell": 6}, "mean_difference": 0.0, "mean_absolute_difference_as_percent_of_the_mean_size": null, "mean_absolute_difference_in_changes_between_members_as_percent_of_their_mean_size": null}, "RPBE against rev-vdW-DF2": {"on_each_member's_sign": {"agree": 0, "disagree": 0, "too_close_to_tell": 4}, "on_each_pair's_order": {"agree": 0, "disagree": 0, "too_close_to_tell": 6}, "mean_difference": 0.0, "mean_absolute_difference_as_percent_of_the_mean_size": null, "mean_absolute_difference_in_changes_between_members_as_percent_of_their_mean_size": null}}}]}